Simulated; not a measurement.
{"series": "added H, on a rearranged form of bare β-Ga₂O₃(010)", "what_changes": "the coverage", "about": "These values are gathered from the members' own records, and the series may have further members that aren't given here. A pair of members is compared in the methods that have both. The methods disagree on it if two put it in opposite orders, each by more than any stated margin, and it's otherwise too close to tell if one is within that margin. Signs are counted likewise. A percentage is null where the mean size is within the margin. Agreement between methods doesn't show that they're right.", "quantities": [{"quantity": "the mean energy of 1/2 H₂(g) → H(surface), in eV", "methods_and_checks": ["r²SCAN+rVV10, on the lowest structures that a search on learned potentials and DFT's relaxations found. A mean or a change counts from the starting surface. RPBE, rev-vdW-DF2 and HSE06 are single points on the r²SCAN+rVV10 structures and lattice, and of those only rev-vdW-DF2 has dispersion. The cell keeps the untreated lattice, so a modified layer can be strained. Energies have no zero-point, thermal or spin–orbit terms, and none is a barrier. These values haven't been checked against measurements. The starting surface is a rearranged form, which a search with nothing added found below the surface as it was first made."], "members": [{"member": "2.9 per nm², or 2 for each (1×1) cell of the unreconstructed face", "note": "Back bonds broken in the cell: 16. Added atoms that lie beneath a neighbour, other than H on N, O or a halogen: 0. Atoms other than H, N, O, S and halogens that lie over 1.2 Å from the starting places that they best match: 4 Ga (up to 5.7 Å). New bonds among the surface's own atoms: 11 Ga–O. These changes count from the rearranged start. Of the back bonds of the surface as it was first made it breaks fewer (5), so some may only undo that rearrangement.", "r²SCAN+rVV10": -0.7, "RPBE": -0.43, "rev-vdW-DF2": -0.63, "HSE06": -0.64}, {"member": "7.3 per nm², or 5 for each (1×1) cell of the unreconstructed face", "note": "Back bonds broken in the cell: 14. Added atoms that lie beneath a neighbour, other than H on N, O or a halogen: 0. Atoms other than H, N, O, S and halogens that lie over 1.2 Å from the starting places that they best match: 4 Ga (up to 5.0 Å). New bonds among the surface's own atoms: 10 Ga–O. These changes count from the rearranged start. Of the back bonds of the surface as it was first made it breaks fewer (none), so some may only undo that rearrangement.", "r²SCAN+rVV10": -0.66, "RPBE": -0.34, "rev-vdW-DF2": -0.55, "HSE06": -0.58}, {"member": "10.2 per nm², or 7 for each (1×1) cell of the unreconstructed face", "note": "Back bonds broken in the cell: 14. Added atoms that lie beneath a neighbour, other than H on N, O or a halogen: 0. Atoms other than H, N, O, S and halogens that lie over 1.2 Å from the starting places that they best match: 4 Ga (up to 5.1 Å). New bonds among the surface's own atoms: 10 Ga–O. These changes count from the rearranged start. Of the back bonds of the surface as it was first made it breaks fewer (none), so some may only undo that rearrangement.", "r²SCAN+rVV10": -0.59, "RPBE": -0.3, "rev-vdW-DF2": -0.49, "HSE06": -0.53}, {"member": "14.6 per nm², or 10 for each (1×1) cell of the unreconstructed face", "note": "Back bonds broken in the cell: 17. Added atoms that lie beneath a neighbour, other than H on N, O or a halogen: 0. Atoms other than H, N, O, S and halogens that lie over 1.2 Å from the starting places that they best match: 4 Ga (up to 5.1 Å). New bonds among the surface's own atoms: 9 Ga–O. These changes count from the rearranged start. Of the back bonds of the surface as it was first made it breaks fewer (4), so some may only undo that rearrangement. Formed, and still on the surface: 2 H₂O.", "r²SCAN+rVV10": -0.42, "RPBE": -0.2, "rev-vdW-DF2": -0.35, "HSE06": -0.39}, {"member": "20.4 per nm², or 14 for each (1×1) cell of the unreconstructed face", "note": "Back bonds broken in the cell: 22. Added atoms that lie beneath a neighbour, other than H on N, O or a halogen: 0. Atoms other than H, N, O, S and halogens that lie over 1.2 Å from the starting places that they best match: 6 Ga (up to 5.0 Å; 1 lifted by over 1.5 Å, and at most 1.6). New bonds among the surface's own atoms: 10 Ga–O. These changes count from the rearranged start. Of the back bonds of the surface as it was first made it breaks fewer (8), so some may only undo that rearrangement. Formed, and still on the surface: 2 H₂O (1 bonded to an atom of the surface).", "r²SCAN+rVV10": -0.25, "RPBE": -0.07, "rev-vdW-DF2": -0.2, "HSE06": -0.23}], "agreement": {"margin": 0.03, "all methods": {"on_each_member's_sign": {"agree": 5, "disagree": 0}, "on_each_pair's_order": {"agree": 10, "disagree": 0}}, "RPBE against r²SCAN+rVV10": {"on_each_member's_sign": {"agree": 5, "disagree": 0}, "on_each_pair's_order": {"agree": 10, "disagree": 0}, "mean_difference": 0.256, "mean_absolute_difference_as_percent_of_the_mean_size": 48.9, "mean_absolute_difference_in_changes_between_members_as_percent_of_their_mean_size": 30.7}, "rev-vdW-DF2 against r²SCAN+rVV10": {"on_each_member's_sign": {"agree": 5, "disagree": 0}, "on_each_pair's_order": {"agree": 10, "disagree": 0}, "mean_difference": 0.08, "mean_absolute_difference_as_percent_of_the_mean_size": 15.3, "mean_absolute_difference_in_changes_between_members_as_percent_of_their_mean_size": 13.2}, "HSE06 against r²SCAN+rVV10": {"on_each_member's_sign": {"agree": 5, "disagree": 0}, "on_each_pair's_order": {"agree": 10, "disagree": 0}, "mean_difference": 0.05, "mean_absolute_difference_as_percent_of_the_mean_size": 9.5, "mean_absolute_difference_in_changes_between_members_as_percent_of_their_mean_size": 13.2}}}, {"quantity": "the rise of the vacuum level over the slab's inside, in eV", "methods_and_checks": ["r²SCAN+rVV10, on the lowest structures that a search on learned potentials and DFT's relaxations found. A mean or a change counts from the starting surface. RPBE, rev-vdW-DF2 and HSE06 are single points on the r²SCAN+rVV10 structures and lattice, and of those only rev-vdW-DF2 has dispersion. The cell keeps the untreated lattice, so a modified layer can be strained. Energies have no zero-point, thermal or spin–orbit terms, and none is a barrier. These values haven't been checked against measurements. The starting surface is a rearranged form, which a search with nothing added found below the surface as it was first made. A rebuilt layer's shift of levels depends on the structure that its search ended in, which all the methods share. In 76 such layers a second search moved it by a mean 22% (0.24 eV) in r²SCAN+rVV10, and by up to 2 eV, with a change of sign. It moved 78 plain overlayers' shifts by a mean 4%, and seven of those by 0.05 to 0.5 eV."], "members": [{"member": "2.9 per nm², or 2 for each (1×1) cell of the unreconstructed face", "r²SCAN+rVV10": -0.88, "RPBE": -0.83, "rev-vdW-DF2": -0.85, "HSE06": -0.9}, {"member": "7.3 per nm², or 5 for each (1×1) cell of the unreconstructed face", "r²SCAN+rVV10": -1.61, "RPBE": -1.52, "rev-vdW-DF2": -1.58, "HSE06": -1.65}, {"member": "10.2 per nm², or 7 for each (1×1) cell of the unreconstructed face", "r²SCAN+rVV10": -1.56, "RPBE": -1.47, "rev-vdW-DF2": -1.56, "HSE06": -1.6}, {"member": "14.6 per nm², or 10 for each (1×1) cell of the unreconstructed face", "r²SCAN+rVV10": -1.91, "RPBE": -1.78, "rev-vdW-DF2": -1.9, "HSE06": -1.94}, {"member": "20.4 per nm², or 14 for each (1×1) cell of the unreconstructed face", "r²SCAN+rVV10": -1.49, "RPBE": -1.37, "rev-vdW-DF2": -1.5, "HSE06": -1.52}], "agreement": {"margin": 0.03, "all methods": {"on_each_member's_sign": {"agree": 5, "disagree": 0}, "on_each_pair's_order": {"agree": 9, "disagree": 0, "too_close_to_tell": 1}}, "RPBE against r²SCAN+rVV10": {"on_each_member's_sign": {"agree": 5, "disagree": 0}, "on_each_pair's_order": {"agree": 10, "disagree": 0}, "mean_difference": 0.096, "mean_absolute_difference_as_percent_of_the_mean_size": 6.4, "mean_absolute_difference_in_changes_between_members_as_percent_of_their_mean_size": 8.7}, "rev-vdW-DF2 against r²SCAN+rVV10": {"on_each_member's_sign": {"agree": 5, "disagree": 0}, "on_each_pair's_order": {"agree": 9, "disagree": 0, "too_close_to_tell": 1}, "mean_difference": 0.012, "mean_absolute_difference_as_percent_of_the_mean_size": 1.1, "mean_absolute_difference_in_changes_between_members_as_percent_of_their_mean_size": 5.0}, "HSE06 against r²SCAN+rVV10": {"on_each_member's_sign": {"agree": 5, "disagree": 0}, "on_each_pair's_order": {"agree": 10, "disagree": 0}, "mean_difference": -0.032, "mean_absolute_difference_as_percent_of_the_mean_size": 2.1, "mean_absolute_difference_in_changes_between_members_as_percent_of_their_mean_size": 2.3}}}, {"quantity": "the energy to take off H₂O(g), in eV", "methods_and_checks": ["r²SCAN+rVV10. Each value is one local removal from the lowest structure that a search found, with ligands from within 5 Å. What stays behind was only relaxed, so a value is an upper bound, and can jump by several eV between members with the atom that was within reach and how well its hole heals. All the methods share those structures, so their agreement doesn't make such a jump a trend in etching. None has been checked against a measurement. RPBE, rev-vdW-DF2 and HSE06 are single points on the r²SCAN+rVV10 structures and lattice, and of those only rev-vdW-DF2 has dispersion. The cell keeps the untreated lattice, so a modified layer can be strained. Energies have no zero-point, thermal or spin–orbit terms, and none is a barrier."], "members": [{"member": "2.9 per nm², or 2 for each (1×1) cell of the unreconstructed face", "note": "Bonds cut: 2 Ga–O and 1 Ga–H. It had 1 of its 2 ligands, and took 1 from other atoms.", "r²SCAN+rVV10": 2.69, "RPBE": 1.61, "rev-vdW-DF2": 2.23, "HSE06": 2.3}, {"member": "7.3 per nm², or 5 for each (1×1) cell of the unreconstructed face", "note": "Bonds cut: 2 Ga–O, 1 Ga–H and 1 O–H. It had none of its 2 ligands, and took 2 from other atoms.", "r²SCAN+rVV10": 2.2, "RPBE": 1.0, "rev-vdW-DF2": 1.67, "HSE06": 1.81}, {"member": "10.2 per nm², or 7 for each (1×1) cell of the unreconstructed face", "note": "Bonds cut: 2 Ga–O and 1 O–H. It had 1 of its 2 ligands, and took 1 from other atoms.", "r²SCAN+rVV10": 2.01, "RPBE": 0.93, "rev-vdW-DF2": 1.62, "HSE06": 1.63}, {"member": "14.6 per nm², or 10 for each (1×1) cell of the unreconstructed face", "note": "Bonds cut: none. It had 2 of its 2 ligands already.", "r²SCAN+rVV10": 0.64, "RPBE": 0.16, "rev-vdW-DF2": 0.56, "HSE06": 0.42}, {"member": "20.4 per nm², or 14 for each (1×1) cell of the unreconstructed face", "note": "Bonds cut: none. It had 2 of its 2 ligands already.", "r²SCAN+rVV10": 0.61, "RPBE": 0.21, "rev-vdW-DF2": 0.54, "HSE06": 0.43}], "agreement": {"margin": 0.03, "all methods": {"on_each_member's_sign": {"agree": 5, "disagree": 0}, "on_each_pair's_order": {"agree": 9, "disagree": 0, "too_close_to_tell": 1}}, "RPBE against r²SCAN+rVV10": {"on_each_member's_sign": {"agree": 5, "disagree": 0}, "on_each_pair's_order": {"agree": 9, "disagree": 0, "too_close_to_tell": 1}, "mean_difference": -0.848, "mean_absolute_difference_as_percent_of_the_mean_size": 52.0, "mean_absolute_difference_in_changes_between_members_as_percent_of_their_mean_size": 38.5}, "rev-vdW-DF2 against r²SCAN+rVV10": {"on_each_member's_sign": {"agree": 5, "disagree": 0}, "on_each_pair's_order": {"agree": 9, "disagree": 0, "too_close_to_tell": 1}, "mean_difference": -0.306, "mean_absolute_difference_as_percent_of_the_mean_size": 18.8, "mean_absolute_difference_in_changes_between_members_as_percent_of_their_mean_size": 22.7}, "HSE06 against r²SCAN+rVV10": {"on_each_member's_sign": {"agree": 5, "disagree": 0}, "on_each_pair's_order": {"agree": 9, "disagree": 0, "too_close_to_tell": 1}, "mean_difference": -0.312, "mean_absolute_difference_as_percent_of_the_mean_size": 19.1, "mean_absolute_difference_in_changes_between_members_as_percent_of_their_mean_size": 10.3}}}]}